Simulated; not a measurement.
{"material": "P6₃/mmc Ho(0001) on P-3m1 GeSb₄Te₇(0001)", "family": "metals on semiconductors and insulators", "design": {"substrate": "GeSb4Te7", "film": "Ho", "fit": 1}, "method": "Our DFT code. r²SCAN+rVV10 with PAW at 480 eV and a dipole correction, on two stoichiometric slabs that meet at one interface, in vacuum. A metal's slab is about 12 Å thick, and another's about 18 to 22 Å, or less in the densest crystals. The learned potential PET-MAD, with D3, thins the strained film, relaxes each slab's far face, and searches the placings of a few stored endings. It moves a magnetic metal, and some other magnets, only as a whole, and those thin as a usual metal does. For up to three pairs of endings, DFT then relaxes up to 6 Å on each side of the interface, with the rest of the film rigid, and the same atoms of each slab alone. The values are those of the pair with the highest work of separation less the cost of its two cuts, which is the potential's less what the bare slabs gain in DFT. Band edges are the unstrained bulk crystals' in HSE06, plus spin–orbit shifts from r²SCAN in VASP where an element is as heavy as Cu (in a magnet, only with Se, Br, Te or I). They are lined up by the atoms' potentials in each slab's middle, and followed to the interface along any field there. Where a metal's carriers enter r²SCAN's own bands, they are read just behind the relaxed atoms. The crystals were relaxed once beforehand in VASP's r²SCAN+rVV10, and PET-MAD ranked their faces.", "check_against_measurements": {"summary": "The barriers were compared with published measurements on 249 pairs, whatever face was measured and with a pair's two barriers related by its measured gap, and were 0.45 eV off for electrons and 0.53 for holes (root mean square), with the largest misses on wide gaps. Their differences between two substrates under one metal beat predicting none, though for electrons only narrowly without the gaps of over 5 eV, but those between two metals on one substrate didn't: they were 0.44 eV off against 0.38, though 70% of those measured at 0.2 eV or more had the right sign. The works were compared with those of 62 pairs, mostly from liquid drops on ceramics or glass and then raised by 28% (the median by which the solid metals' calculated surface energies exceed their liquids' measured surface tensions), and were 0.76 J/m² too high on average, most of all on nitrides, SiC and diamond, and their differences were worse than predicting none (1.04 against 0.54 J/m²). The dipole is unchecked. Where two metals' barriers were calculated to differ by 0.65 eV or more, the measured difference was typically a third of that, so a ranking of metals is the calculation's, and may not hold in real contacts. The 25 electron barriers that were calculated at 0.6 eV or less, with 1.5 eV or more for holes, were 0.5 eV too low on average. About a fifth of the library was added after this comparison: most of its magnets, ordered alloys and semimetals, every crystal of over 24 atoms, and those with Pr, Nd or a noble gas. Eleven electron barriers with those metals, seven of them Cr's, were then 0.77 eV off, or 0.43 without Cr on BN, which was 2.2 eV too low. Three more were stopped unfinished.", "properties": {"electron barrier": {"bar": "missed, with an error in a change of substrate of 0.63 eV, against a bar of 0.40 and 1.31 for predicting no change", "least_change_taken_as_resolved": "0.65 eV"}, "hole barrier": {"bar": "missed, with an error in a change of substrate of 0.80 eV, against a bar of 0.40 and 1.71 for predicting no change", "least_change_taken_as_resolved": "0.8 eV"}}, "failed": {"a barrier's change between two metals on one substrate": "an error of 0.44 eV, against a bar of 0.40 and 0.38 for predicting no change", "work of separation": "an error in a change of 1.04 J/m², against a bar of 0.45 and 0.54 for predicting no change"}}, "known_limit": "Against measurements of liquid metals on crystals with a gap, this method's works of separation did worse than predicting no change. They are those of ideal, clean faces, and can be many times the measured ones, above all on diamond, SiC and nitrides. Where our DFT code holds a lanthanide's 4f shell in the core, it uses pslibrary's PAW files with an added f projector. That projector was set by agreement with VASP, so a repeat in VASP isn't wholly independent.", "no_result": "The band edges of bulk GeSb₄Te₇ couldn't be calculated, so no DFT was run on the interface. The electrons did not reach self-consistency.", "run_times": ["structure search with the learned potential PET-MAD and D3 (56 atoms): 89 s on 16 vCPUs (AMD EPYC).", "r²SCAN+rVV10 potentials and edges of a bulk crystal in our DFT code (12 atoms): 17 s on 16 vCPUs (AMD EPYC).", "HSE06 band edges of a bulk crystal in our DFT code (12 atoms): 36 s on 16 vCPUs (AMD EPYC).", "a step, with no result: 393 s on 16 vCPUs (AMD EPYC)."]}